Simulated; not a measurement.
{"material": "P-3m1 Ni₂In₃(0001) on P6₃/mmc Na₃As(0001)", "family": "metals on semiconductors and insulators", "design": {"substrate": "Na3As", "film": "Ni2In3", "fit": 1}, "method": "One abrupt interface between two stoichiometric slabs in vacuum, at 0 K, with the film strained to the substrate. Indices are on the axes of each space group's standard setting. Each crystal was relaxed beforehand in r²SCAN+rVV10 in VASP. The learned potential PET-MAD ranked its faces and endings, and with D3 chose the arrangement, and but for magnetic metals and some other magnets set the film's thinning and inner displacements and each slab's far face, which DFT holds as they are. r²SCAN+rVV10 in our DFT code (PAW, 480 eV, dipole correction) relaxed up to 6 Å on each side of the interface, and the same atoms of each slab alone, for up to three pairs of endings. The values are those of the pair with the highest work of separation less the cost of its two cuts, which is the potential's less what the bare slabs gain in DFT. Band edges are those of the unstrained bulk crystals in HSE06, plus any spin–orbit shift from r²SCAN in VASP, lined up by the atoms' potentials in each slab's middle, and followed to the interface along any field there.", "check_against_measurements": {"summary": "The barriers were compared with published measurements on 249 pairs, whatever face was measured and with a pair's two barriers related by its measured gap, and were 0.45 eV off for electrons and 0.53 for holes (root mean square), with the largest misses on wide gaps. Their differences between two substrates under one metal beat predicting none, though for electrons only narrowly without the gaps of over 5 eV, but those between two metals on one substrate didn't: they were 0.44 eV off against 0.38, though 70% of those measured at 0.2 eV or more had the right sign. The works were compared with those of 62 pairs, mostly from liquid drops on ceramics or glass and then raised by 28% (the median by which the solid metals' calculated surface energies exceed their liquids' measured surface tensions), and were 0.76 J/m² too high on average, most of all on nitrides, SiC and diamond, and their differences were worse than predicting none (1.04 against 0.54 J/m²). The dipole is unchecked. Where two metals' barriers were calculated to differ by 0.65 eV or more, the measured difference was typically a third of that, so a ranking of metals is the calculation's, and may not hold in real contacts. The 25 electron barriers that were calculated at 0.6 eV or less, with 1.5 eV or more for holes, were 0.5 eV too low on average. About a fifth of the library was added after this comparison: most of its magnets, ordered alloys and semimetals, every crystal of over 24 atoms, and those with Pr, Nd or a noble gas. Eleven electron barriers with those metals, seven of them Cr's, were then 0.77 eV off, or 0.43 without Cr on BN, which was 2.2 eV too low. Three more were stopped unfinished.", "properties": {"electron barrier": {"bar": "missed, with an error in a change of substrate of 0.63 eV, against a bar of 0.40 and 1.31 for predicting no change", "least_change_taken_as_resolved": "0.65 eV"}, "hole barrier": {"bar": "missed, with an error in a change of substrate of 0.80 eV, against a bar of 0.40 and 1.71 for predicting no change", "least_change_taken_as_resolved": "0.8 eV"}}, "failed": {"a barrier's change between two metals on one substrate": "an error of 0.44 eV, against a bar of 0.40 and 0.38 for predicting no change", "work of separation": "an error in a change of 1.04 J/m², against a bar of 0.45 and 0.54 for predicting no change"}}, "known_limit": "Against measurements of liquid metals on crystals with a gap, this method's works of separation did worse than predicting no change. They are those of ideal, clean faces, and can be many times the measured ones, above all on diamond, SiC and nitrides.", "warnings": ["Nothing tests how far the two crystals would react in time, or whether this interface could be grown. Other faces, endings or oxygen contents can give very different values."], "caution": "Some of these results are doubtful; see the notes after them.", "substrate": {"formula": "Na3As", "space_group": "P6_3/mmc", "lattice_lengths_A": [5.011, 5.011, 8.929], "face": "(0001)", "cells_in_the_ending": 1, "outer_planes_before_relaxing": "Na, NaAs at 1.5 Å", "on_the_relaxed_bare_face": "each element's outermost atom lies at a depth of 0.0 Å for Na and 1.5 Å for As", "hse06_gap_eV": 0.72, "r2scan_rvv10_gap_without_spin_orbit_coupling_eV": 0.69, "spin_orbit_coupling_included": true, "bare_ionisation_energy_eV": 2.86, "bare_electron_affinity_eV": 2.15}, "film": {"formula": "Ni2In3", "space_group": "P-3m1", "lattice_lengths_A": [4.377, 4.377, 5.264], "face": "(0001)", "cells_in_the_ending": 1, "outer_planes_before_relaxing": "In, Ni at 1.1 Å, In at 1.9 Å, Ni at 2.6 Å", "on_the_relaxed_bare_face": "each element's outermost atom lies at a depth of 0.0 Å for In and 1.1 Å for Ni", "note": "The lattice lengths are the unstrained crystal's, and the bare levels the strained film's.", "bare_work_function_eV": 4.34}, "fit": "4 cells of Ni₂In₃(0001) on 3 of Na₃As(0001), with [2-1-10] along [1-100], in 65.2 Å² and 120 atoms; the film is strained by −0.9% and −0.9% in the plane and +0.8% along its normal", "values": {"electron_barrier_eV": -0.4, "hole_barrier_eV": 1.11, "work_of_separation_J_per_m2": 0.83, "shortest_distance_across_A": 2.78, "interface_dipole_eV": 2.59}, "standard_errors": {"electron_barrier_eV": 0.4, "hole_barrier_eV": 0.4, "interface_dipole_eV": 0.4}, "definitions": {"electron_barrier_eV": "The substrate's conduction edge less the Fermi level.", "hole_barrier_eV": "The Fermi level less the substrate's valence edge.", "work_of_separation_J_per_m2": "The energy to part the interface into two relaxed slabs, with the film still strained.", "shortest_distance_across_A": "The shortest distance between an atom of the substrate and one of the film.", "interface_dipole_eV": "How far joining raises the film's levels against the substrate's, from where a common vacuum level puts them.", "standard_errors": "Rough allowances for tied endings, a field in a slab, charge in r²SCAN's bands or a semimetal's gap on the k-mesh. They aren't statistical, and leave out the method's own error."}, "search": ["the learned potential PET-MAD, with D3's dispersion, relaxed 32 placings, and has a work of separation of 0.99 J/m² for this one", "Na₃As ends, before relaxing and in one cell of its face, in Na, NaAs at 1.5 Å", "Ni₂In₃ ends, before relaxing and in one cell of its face, in In, Ni at 1.1 Å, In at 1.9 Å, Ni at 2.6 Å"], "other_endings": [], "bonding": "shortest distance across 2.78 Å (In–As, the film's atom first); contacts within 1.17 times their covalent radii and 0.7 Å of both atoms' shortest: In–As 3.1 per nm² at 2.78–2.99 Å, In–Na 23.0 per nm² at 2.92–3.58 Å, Ni–Na 4.6 per nm² at 2.94–3.20 Å", "structure": {"cell_A": [[0.0, 8.679, 0.0], [-7.516, -4.339, 0.0], [0.0, 0.0, 50.4]], "symbols": "Na Na As Na Na Na As Na Na Na As Na Na Na As Na Na Na As Na Na Na As Na Na Na As Na Na Na As Na Na Na As Na Na Na As Na Na Na As Na Na Na As Na Na Na As Na Na Na As Na Na Na As Na In Ni In Ni In In Ni In Ni In In Ni In Ni In In Ni In Ni In In Ni In Ni In In Ni In Ni In In Ni In Ni In In Ni In Ni In In Ni In Ni In In Ni In Ni In In Ni In Ni In In Ni In Ni In", "substrate_atoms": 60, "positions_from_the_learned_potential_A": [[-5.01, 2.89, 6.86], [-5.01, -0.0, 8.37], [-2.5, 1.44, 8.29], [-5.02, 2.89, 9.86], [-2.52, 1.44, 11.28], [-5.01, 0.0, 12.8], [-5.01, 2.89, 12.8], [-2.51, 1.45, 14.31], [-5.01, 2.89, 15.75], [-5.01, 0.0, 17.26], [-2.51, 1.45, 17.26], [-5.01, 2.89, 18.77], [-2.51, 1.45, 20.21], [-5.01, 0.0, 21.72], [-5.01, 2.89, 21.72], [-2.43, 1.47, 23.22], [-4.88, 2.7, 24.62], [-5.05, 0.01, 26.68], [-2.6, 1.53, 26.23], [-5.35, 3.36, 27.43], [-7.51, -1.45, 6.86], [-7.51, 4.34, 8.37], [-5.01, 5.78, 8.29], [-0.01, 2.89, 9.86], [-5.02, -2.89, 11.28], [0.0, 0.0, 12.8], [-0.0, 2.89, 12.8], [-5.01, -2.89, 14.31], [-0.0, 2.89, 15.75], [0.0, 0.0, 17.26], [-5.01, -2.89, 17.26], [-0.0, 2.89, 18.77], [-5.01, -2.89, 20.21], [0.0, 0.0, 21.72], [-0.0, 2.89, 21.72], [-5.04, 5.73, 23.19], [-7.44, -1.18, 24.73], [-0.03, 0.14, 25.78], [-4.94, -2.78, 26.17], [-0.17, 2.33, 27.94], [-2.5, -1.45, 6.86], [-2.5, 4.34, 8.37], [-7.52, 1.44, 8.29], [-2.51, 7.23, 9.86], [-0.01, 5.78, 11.28], [-2.51, 4.34, 12.8], [-2.51, 7.23, 12.8], [-0.0, 5.79, 14.31], [-2.51, 7.23, 15.75], [-2.51, 4.34, 17.26], [-0.0, 5.79, 17.26], [-2.51, 7.23, 18.77], [-0.0, 5.79, 20.21], [-2.51, 4.34, 21.72], [-2.51, 7.23, 21.72], [-0.02, 5.84, 23.12], [-2.69, -1.49, 24.64], [-2.45, 4.39, 26.63], [-7.49, 1.54, 26.0], [-2.16, -1.13, 27.58], [-5.12, 4.01, 43.54], [-3.87, 1.84, 42.45], [-6.38, 1.84, 41.72], [-5.12, 4.01, 40.86], [-3.87, 1.84, 39.82], [-5.13, 4.01, 38.26], [-3.87, 1.84, 37.14], [-6.38, 1.84, 36.38], [-5.13, 4.01, 35.63], [-3.88, 1.85, 34.51], [-5.06, 4.04, 32.97], [-3.8, 1.87, 31.83], [-6.33, 1.88, 31.29], [-5.05, 3.98, 30.4], [-3.63, 1.65, 29.11], [-5.12, -0.33, 43.54], [-3.87, 6.18, 42.45], [-6.38, -2.5, 41.72], [-5.12, -0.33, 40.86], [-3.87, 6.18, 39.82], [-5.13, -0.33, 38.26], [-3.87, 6.18, 37.14], [-6.38, -2.5, 36.38], [-5.13, -0.33, 35.63], [-3.88, 6.18, 34.51], [-5.11, -0.35, 32.91], [-3.87, 6.09, 31.77], [-6.43, -2.44, 31.13], [-5.25, -0.25, 30.12], [-4.4, 6.11, 29.01], [-1.36, 6.18, 43.54], [-0.11, 4.01, 42.45], [-2.62, 4.01, 41.72], [-1.37, 6.18, 40.86], [-0.12, 4.01, 39.82], [-1.37, 6.18, 38.26], [-0.12, 4.01, 37.14], [-2.62, 4.01, 36.38], [-1.37, 6.18, 35.63], [-0.12, 4.01, 34.51], [-1.42, 6.14, 32.98], [-0.13, 4.04, 31.85], [-2.49, 4.0, 30.69], [-1.31, 6.23, 30.43], [-7.26, 0.93, 28.67], [-1.36, 1.84, 43.54], [-0.11, 8.35, 42.45], [-2.62, -0.33, 41.72], [-1.37, 1.84, 40.86], [-0.12, 8.35, 39.82], [-1.37, 1.84, 38.26], [-0.12, 8.35, 37.14], [-2.62, -0.33, 36.38], [-1.37, 1.84, 35.63], [-0.12, 8.35, 34.51], [-1.4, 1.88, 33.02], [-0.16, 8.37, 31.99], [-2.72, -0.42, 31.05], [-1.4, 1.68, 30.53], [-0.01, 8.36, 29.42]], "relaxed_positions_A": [[-5.01, 2.89, 6.86], [-5.01, -0.0, 8.37], [-2.5, 1.44, 8.29], [-5.02, 2.89, 9.86], [-2.52, 1.44, 11.28], [-5.01, 0.0, 12.8], [-5.01, 2.89, 12.8], [-2.51, 1.45, 14.31], [-5.01, 2.89, 15.75], [-5.01, 0.0, 17.26], [-2.51, 1.45, 17.26], [-5.01, 2.89, 18.77], [-2.51, 1.45, 20.21], [-5.01, 0.0, 21.72], [-5.01, 2.89, 21.72], [-2.43, 1.48, 23.24], [-4.86, 2.73, 24.64], [-5.02, 0.03, 26.7], [-2.58, 1.57, 26.24], [-5.34, 3.39, 27.45], [-7.51, -1.45, 6.86], [-7.51, 4.34, 8.37], [-5.01, 5.78, 8.29], [-0.01, 2.89, 9.86], [-5.02, -2.89, 11.28], [0.0, 0.0, 12.8], [0.0, 2.89, 12.8], [-5.01, -2.89, 14.31], [0.0, 2.89, 15.75], [0.0, 0.0, 17.26], [-5.01, -2.89, 17.26], [0.0, 2.89, 18.77], [-5.01, -2.89, 20.21], [0.0, 0.0, 21.72], [0.0, 2.89, 21.72], [-5.04, 5.75, 23.22], [-7.45, -1.16, 24.78], [-0.03, 0.16, 25.81], [-4.93, -2.76, 26.18], [-0.12, 2.34, 28.02], [-2.5, -1.45, 6.86], [-2.5, 4.34, 8.37], [-7.52, 1.44, 8.29], [-2.51, 7.23, 9.86], [-0.01, 5.78, 11.28], [-2.51, 4.34, 12.8], [-2.51, 7.23, 12.8], [0.0, 5.79, 14.31], [-2.51, 7.23, 15.75], [-2.51, 4.34, 17.26], [0.0, 5.79, 17.26], [-2.51, 7.23, 18.77], [0.0, 5.79, 20.21], [-2.51, 4.34, 21.72], [-2.51, 7.23, 21.72], [-0.02, 5.85, 23.14], [-2.67, -1.48, 24.67], [-2.43, 4.43, 26.71], [-7.47, 1.57, 26.0], [-2.18, -1.07, 27.62], [-5.13, 3.99, 43.59], [-3.88, 1.82, 42.5], [-6.39, 1.82, 41.77], [-5.14, 3.99, 40.91], [-3.89, 1.82, 39.87], [-5.14, 3.99, 38.31], [-3.89, 1.82, 37.19], [-6.4, 1.82, 36.44], [-5.14, 3.99, 35.69], [-3.89, 1.82, 34.56], [-5.09, 4.01, 32.99], [-3.82, 1.84, 31.89], [-6.36, 1.85, 31.37], [-5.06, 3.91, 30.38], [-3.71, 1.67, 29.19], [-5.13, -0.35, 43.59], [-3.88, 6.16, 42.5], [-6.39, -2.52, 41.77], [-5.14, -0.35, 40.91], [-3.89, 6.16, 39.87], [-5.14, -0.35, 38.31], [-3.89, 6.16, 37.19], [-6.4, -2.52, 36.44], [-5.14, -0.35, 35.69], [-3.89, 6.16, 34.56], [-5.14, -0.39, 32.94], [-3.89, 6.06, 31.82], [-6.44, -2.48, 31.13], [-5.28, -0.28, 30.14], [-4.3, 6.08, 29.1], [-1.38, 6.16, 43.59], [-0.12, 3.99, 42.5], [-2.63, 3.98, 41.77], [-1.38, 6.16, 40.91], [-0.13, 3.99, 39.87], [-1.39, 6.16, 38.31], [-0.13, 3.99, 37.19], [-2.64, 3.99, 36.44], [-1.38, 6.16, 35.69], [-0.13, 3.99, 34.56], [-1.43, 6.11, 32.99], [-0.12, 4.0, 31.87], [-2.5, 3.97, 30.79], [-1.39, 6.2, 30.39], [-7.22, 0.98, 28.7], [-1.38, 1.82, 43.59], [-0.12, 8.33, 42.5], [-2.63, -0.35, 41.77], [-1.38, 1.82, 40.91], [-0.13, 8.33, 39.87], [-1.39, 1.82, 38.31], [-0.13, 8.33, 37.19], [-2.64, -0.35, 36.44], [-1.38, 1.82, 35.69], [-0.13, 8.33, 34.56], [-1.4, 1.84, 33.06], [-0.2, 8.34, 32.02], [-2.75, -0.44, 31.1], [-1.43, 1.64, 30.55], [-0.04, 8.33, 29.47]], "largest_force_eV_per_A": 0.028}, "notes_on_the_results": {"warnings": ["The Fermi level has reached r²SCAN's own conduction band, whose carriers hold it back, so the barriers are less sure. The edges are read just behind the relaxed atoms.", "A negative barrier's size isn't reliable, since the edges were corrected after the charge had settled, and the k-mesh misses the band's extremum. It means that there is little or no barrier, and that the other is about the gap.", "The joined cell has rearranged, moving an atom of In in Ni₂In₃ by 1.5 Å, and another search could end elsewhere.", "The crystals have begun to react or mix, and the values include that. These atoms have lost at least half of their shortest bonds to their own crystal, and are bonded to the other: 1 In of Ni₂In₃ (from Ni to As)."]}, "run_times": ["structure search with the learned potential PET-MAD and D3 (120 atoms): 187 s on 16 vCPUs (AMD EPYC).", "r²SCAN+rVV10 potentials and edges of a bulk crystal in our DFT code (8 atoms): 5 s on 16 vCPUs (AMD EPYC).", "HSE06 band edges of a bulk crystal in our DFT code (8 atoms): 8 s on 16 vCPUs (Intel Xeon).", "r²SCAN+rVV10 relaxation of a slab in our DFT code, 3 runs (60 to 120 atoms): 63 to 391 s each on 16 vCPUs (Intel Xeon).", "r²SCAN+rVV10 single point of a slab in our DFT code, 3 runs (60 to 120 atoms): 56 to 322 s each on 16 vCPUs (AMD EPYC, Intel Xeon)."]}